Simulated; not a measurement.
{"property": "segregation of a dopant, solute or vacancy to a planar fault", "host": "Ge", "host_structure": "diamond-cubic", "fault": "coherent twin boundary on (1 1 1)", "guest": "Ga on a site of Ge, neutral, with its carrier, as in a heavily doped crystal", "series": ["Guests on sites of Ge at the coherent twin boundary on (1 1 1) in diamond-cubic Ge"], "definition": "A segregation energy is that of the cell with the guest at a site, less that with it at the reference, 7.8 Å from the fault's middle. A negative one means that the fault binds the guest. The record is for this charge alone, which needn't be the stable one. The dopant's carrier stays in the cell, at 1.8×10²⁰ per cm³, so a shallow one stands for a heavily doped crystal, and not for a lone neutral dopant.", "method": "r²SCAN in VASP 6.6.1, with plane waves and PAW, in a fixed periodic cell of 240 sites, in which the faults lie 16 Å apart and the guest 13.9 Å from its images. The learned potential PET-MAD, which knows no charge, relaxed 20 starts, with the guest or its neighbours pushed off each site. r²SCAN relaxed every atom, from each ideal site, shaken and without symmetry. It took the PAW files Ge and Ga_d, and our own optimiser moved the atoms. Any Bader charges are critic2's, on VASP's grid, and any moments are within the PAW spheres. The plane waves had a cutoff of 350 eV, with Gaussian smearing of 0.05 eV, and energies are taken to zero width. It was relaxed on 3×3×1 k-points, and its energy is on 5×5×2. Each final structure was run with and without spin, on the coarser mesh, unless it had closed shells and a gap of over 0.4 eV, and the lower state kept. HSE06 and PBEsol repeated the main sites as single points on r²SCAN's structures, at 350 and 350 eV. The structures were scaled by 1.004 for PBEsol, which brings the pure host to that functional's own volume. HSE06 began from r²SCAN's spin, at the one k-point (¼, ¼, ¼) and with a coarser grid for the orbitals, and its energies add r²SCAN's change from those to its own mesh and grid. There is no spin–orbit coupling, and no vibration or temperature. Neighbours are listed out to 3.00 Å, or to 1.22 times the nearest one's distance if that is more. The clean fault's and the perfect crystal's values are from smaller cells, with their own meshes and cutoffs.", "known_errors": "No segregation energy has been checked against a measurement. Wider or longer cells moved ten guests' energies by 0.003 eV (3%) on average, and at most by 0.019. A search with about three times the starts, and harder shakes, changed one of 32 cases drawn at random by over 0.01 eV: an interstitial H, by 0.08. None of those guests had a lone pair. Any checks and tests that are quoted were made in another program, our DFT code, on like cells. On 33 cases in semiconductors, the two programs' segregation energies differed on average by 0.005 eV (2%) in r²SCAN and 0.004 (2%) in HSE06, and at most by 0.04 of 1.5 eV.", "doubts": ["Some of these results are doubtful; see the notes after them."], "segregation_energy_on_the_site_nearest_the_fault's_middle_eV": {"r2SCAN": -0.002, "HSE06": -0.008, "PBEsol": 0.004}, "agreement": "Every method is within 0.01 of zero.", "lowest_site_near_the_fault": {"height_ang": -4.52, "segregation_energy_eV": {"r2SCAN": -0.004, "HSE06": -0.004, "PBEsol": -0.003}}, "sites": [{"height_ang": -1.24, "segregation_energy_eV": {"r2SCAN": -0.002, "HSE06": -0.008, "PBEsol": 0.004}, "r2SCAN": {"without_the_guest": {"stacking": "hexagonal", "neighbours_ang": "3 Ge at 2.460, 1 Ge at 2.479"}, "neighbours_ang": "3 Ge at 2.434, 1 Ge at 2.445", "move_off_the_site_ang": 0.01, "bader_charge_e": 0.3, "segregation_on_the_coarser_mesh_eV": 0.003}}, {"height_ang": -2.06, "segregation_energy_eV": {"r2SCAN": 0.002, "HSE06": -0.002, "PBEsol": 0.006}, "r2SCAN": {"without_the_guest": {"stacking": "cubic", "neighbours_ang": "4 Ge at 2.459"}, "neighbours_ang": "1 Ge at 2.425, 3 Ge at 2.435", "move_off_the_site_ang": 0.0, "bader_charge_e": 0.3, "segregation_on_the_coarser_mesh_eV": 0.007}}, {"height_ang": -4.52, "segregation_energy_eV": {"r2SCAN": -0.004, "HSE06": -0.004, "PBEsol": -0.003}, "r2SCAN": {"without_the_guest": {"stacking": "cubic", "neighbours_ang": "4 Ge at 2.458"}, "neighbours_ang": "4 Ge at 2.429", "move_off_the_site_ang": 0.0, "bader_charge_e": 0.3, "segregation_on_the_coarser_mesh_eV": -0.002}}, {"height_ang": -5.33, "segregation_energy_eV": {"r2SCAN": -0.001}, "r2SCAN": {"without_the_guest": {"stacking": "cubic", "neighbours_ang": "4 Ge at 2.459"}, "neighbours_ang": "4 Ge at 2.429", "move_off_the_site_ang": 0.0, "bader_charge_e": 0.3, "segregation_on_the_coarser_mesh_eV": -0.001}}, {"height_ang": -7.79, "role": "the reference", "stands_at_eV": 0.0, "r2SCAN": {"without_the_guest": {"stacking": "cubic", "neighbours_ang": "4 Ge at 2.459"}, "neighbours_ang": "4 Ge at 2.430", "move_off_the_site_ang": 0.0, "bader_charge_e": 0.3}}], "relaxation_volume_at_the_reference_from_the_cell's_pressure_r2SCAN_ang3": 0.2, "clean_fault_r2SCAN": {"energy_mJ_per_m2": 33.8, "expansion_along_the_normal_ang": 0.009, "volume_for_each_site_ang3": 22.92}, "perfect_crystal_r2SCAN": {"space_group": "Fd-3m (227)", "unstrained_cell_to_which_the_indices_refer": {"a_ang": 5.68, "b_ang": 5.68, "c_ang": 5.68, "alpha": 90.0, "beta": 90.0, "gamma": 90.0}, "bulk_modulus_at_fixed_shape_and_sites_GPa": 73, "unstrained_gap_on_its_own_denser_mesh_eV": 0.37}, "structures_r2SCAN": {"about": "The atoms are those nearest the guest, in Å from it, with z along the fault's normal.", "cell_ang": [[12.049, -6.957, 0.0], [0.0, 13.913, 0.0], [0.0, 0.0, 32.812]], "at_a_height_of_-1.24_ang": ["Ga 0.000 0.000 0.000", "Ge 1.984 1.146 -0.822", "Ge 0.000 -2.291 -0.822", "Ge -1.984 1.146 -0.822", "Ge 0.000 0.000 2.445", "Ge 2.022 3.465 -0.020", "Ge 4.011 0.019 -0.020", "Ge -1.989 -3.483 -0.020", "Ge 1.989 -3.483 -0.020", "Ge -4.011 0.019 -0.020", "Ge -2.022 3.464 -0.020", "Ge 2.021 1.167 -3.269", "Ge 0.000 -2.333 -3.269", "Ge -2.021 1.167 -3.268", "Ge 1.991 1.150 3.303", "Ge 0.000 -2.299 3.304", "Ge -1.991 1.150 3.304"], "at_the_reference": ["Ga 0.000 0.000 0.000", "Ge 0.000 0.000 2.428", "Ge 1.985 1.145 -0.809", "Ge 0.000 -2.292 -0.809", "Ge -1.985 1.145 -0.810", "Ge -1.991 -1.150 3.282", "Ge 1.991 -1.150 3.282", "Ge 0.000 2.299 3.282", "Ge 2.021 1.166 -3.259", "Ge 0.000 -2.334 -3.259", "Ge -2.021 1.166 -3.259", "Ge 2.020 3.464 -0.012", "Ge 4.011 0.017 -0.013", "Ge -1.990 -3.483 -0.013", "Ge 1.990 -3.483 -0.013", "Ge -4.011 0.018 -0.013", "Ge -2.021 3.464 -0.013"]}, "notes_on_the_results": {"doubts": ["In HSE06 a structure had a closed gap at its one k-point."]}, "run_times": ["r²SCAN relaxation of the perfect crystal, in VASP (2 atoms): 169 s on 16 vCPUs (AMD EPYC).", "r²SCAN relaxation of a fault, with single points of it and of the perfect crystal, in VASP (20 atoms): 282 s on 32 vCPUs (AMD EPYC).", "a search of a guest's sites and forms on the learned potential PET-MAD (240 atoms): 59 s on 16 vCPUs (Intel Xeon).", "r²SCAN runs of the wide cell without a guest, in VASP, 2 runs (240 atoms): 1,789 to 7,865 s each on 32 vCPUs (AMD EPYC, Intel Xeon).", "r²SCAN relaxation and single point of a guest at one site, in VASP, 5 runs (240 atoms): 15,565 to 25,614 s each on 32 vCPUs (AMD EPYC, Intel Xeon).", "HSE06 single points on r²SCAN's structures, in VASP, 4 runs (240 atoms): 4,393 to 5,696 s each on 32 vCPUs (AMD EPYC).", "PBEsol search for the perfect crystal's volume, in VASP (2 atoms): 15 s on 16 vCPUs (AMD EPYC).", "PBEsol single points on r²SCAN's structures, in VASP, 4 runs (240 atoms): 9,270 to 18,545 s each on 32 vCPUs (AMD EPYC)."]}